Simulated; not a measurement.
{"formula": "Ba2ScCmO6", "space_group": "Fm-3m", "property": "magnetic ordering temperature, exchange couplings and magnons", "method": {"name": "r²SCAN linear response, with a classical Monte Carlo", "program": "The DFT code and UppASD 6.0.2", "known_error": "Our tests had too few crystals with such spins to give its error, but a weak ferromagnet's temperature can be over ten times too high."}, "notes": ["These values belong to the calculated collinear order, which may well not be the real one, and another order would have others.", "The spins are turned slightly, with all the electrons free to relax, and the energy is mapped on E = −Σ J e·e over pairs of unit vectors, so a positive J favours parallel spins.", "The response is on a k-mesh of 600 points, with 112 empty bands and a smearing of 0.1 eV.", "The Curie–Weiss temperature is much rougher than an ordering temperature, and can have the wrong sign where couplings compete.", "The remaining notes are on the crystal's structure and ground state.", "Nearly all the compounds of Cm from which the hull is built are copies of like elements' compounds, so a missing competing phase is likelier than usual.", "A partly filled 5f shell has several states in r²SCAN, and a calculation can end in one that is up to 0.1 eV per atom above the lowest, with another gap and another ranking of the magnetic orders.", "The ground state's moments on curium are the spins alone, without the orbital moments that spin–orbit coupling brings. The real moments on curium, and their order, may be quite different, or they may vanish.", "r²SCAN can choose the wrong magnetic order in a metal."], "caution": "Some of these results are doubtful; see the notes after them.", "structure": {"cell": {"a": 8.479}, "sites": [["Ba", "8c", 0.25, 0.25, 0.25], ["Sc", "4a", 0, 0, 0], ["Cm", "4b", 0.5, 0.5, 0.5], ["O", "24e", 0.2473, 0, 0]], "relaxed_in": "r²SCAN", "starting_structure": "a guess, made by putting other elements into another crystal's structure, with its cell estimated from like compounds, by learned potentials and a fit to DFT's volumes"}, "values": {"curie_temperature_K": null}, "ground_state": {"method": "r²SCAN", "program": "dft", "energy_above_hull_meV_per_atom": 12, "magnetic_order": "ferromagnetic"}, "notes_on_the_results": {"notes": ["Because of the f moments of Cm, none of the figures below is given as a value.", "An oxide or a halide without a gap is often a false metal, whose couplings can be far from the real crystal's.", "In this calculation it is a metal. Its spins are Cm 4.99 μB, with what they induce around them. The moment on O (0.13 μB) counts as induced, and not as a spin. Spin–orbit coupling is left out, and the functional describes the f moments of Cm badly, so what follows may be far from the truth.", "The chief couplings in meV, each with the first atom's number of such neighbours: Cm–Cm +2.0 (4 at 6.00 Å), +1.3 (8 at 6.00 Å), +15.2 (4 at 8.48 Å), −3.3 (2 at 8.48 Å), −0.12 (4 at 11.99 Å), +0.03 (8 at 11.99 Å).", "All of one atom's couplings add up to: Cm +66.2 meV. The model fades them out between 7 and 14 Å, and each sum is of the faded ones, though the chief couplings are given whole. Pairs that the crystal's symmetry relates have different couplings in this order, which no Heisenberg model on a rigid lattice would give. One cause may be that the order strains the cell, so that the pairs' lengths differ from those listed by up to 0.09 Å. The couplings are therefore averaged, and then add up to: Cm +66.6 meV.", "In the model this order is stable against every small turn, so no spiral, canting or other order lies lower. That is for the averaged couplings. With those that were calculated, a small turn lowers this order's energy.", "In a classical Monte Carlo (UppASD) it orders at 220 K, against 258 K in mean field. The Curie–Weiss temperature is +258 K.", "Magnons, by UppASD's linear spin-wave theory without anisotropy: their band is 46 meV wide, and the stiffness D of ħω = Dq² is 274 meV Å². That is an exchange stiffness A of 3.6 pJ/m. The higher magnons would be broadened by the electrons' spin flips.", "The remaining notes are on the crystal's structure and ground state.", "A distortion to a lower symmetry strains the crystal by up to 1.1% and shifts atoms by up to 0.04 Å, which is averaged out in the structure that is given.", "r²SCAN puts the filled 5f levels of curium too high and the empty ones too low, which can close a gap, and then makes its magnetic order unreliable. Such salts are usually insulators, so the real crystal may well have a gap."]}, "run_times": {"this_property": ["r²SCAN single point (10 atoms, 5×5×5 k-mesh, spin-polarised, light settings): 25 s on 4 vCPUs (Intel Xeon).", "r²SCAN single point with exchange couplings (10 atoms, 600 k-points, spin-polarised): 7.0 min on 16 vCPUs (Intel Xeon).", "UppASD, classical Heisenberg Monte Carlo temperature scan with the model's ground state and spin waves (1 spin and 39 couplings per cell, supercells of some thousands of spins): 19 s on 16 vCPUs (Intel Xeon).", "Together these used 2.0 vCPU-hours."]}}